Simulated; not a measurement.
{"material": "Pmmn Ag₃Sn(100) on Pbcn CaNb₂O₆(100)", "family": "metals on semiconductors and insulators", "design": {"substrate": "CaNb2O6", "film": "Ag3Sn", "fit": 1}, "method": "One abrupt interface between two stoichiometric slabs in vacuum, at 0 K, with the film strained to the substrate. Indices are on the axes of each space group's standard setting. Each crystal was relaxed beforehand in r²SCAN+rVV10 in VASP. The learned potential PET-MAD ranked its faces and endings, and with D3 chose the arrangement, and but for magnetic metals and some other magnets set the film's thinning and inner displacements and each slab's far face, which DFT holds as they are. r²SCAN+rVV10 in our DFT code (PAW, 480 eV, dipole correction) relaxed up to 6 Å on each side of the interface, and the same atoms of each slab alone, for up to three pairs of endings. The values are those of the pair with the highest work of separation less the cost of its two cuts, which is the potential's less what the bare slabs gain in DFT. Band edges are those of the unstrained bulk crystals in HSE06, plus any spin–orbit shift from r²SCAN in VASP, lined up by the atoms' potentials in each slab's middle, and followed to the interface along any field there.", "check_against_measurements": {"summary": "The barriers were compared with published measurements on 249 pairs, whatever face was measured and with a pair's two barriers related by its measured gap, and were 0.45 eV off for electrons and 0.53 for holes (root mean square), with the largest misses on wide gaps. Their differences between two substrates under one metal beat predicting none, though for electrons only narrowly without the gaps of over 5 eV, but those between two metals on one substrate didn't: they were 0.44 eV off against 0.38, though 70% of those measured at 0.2 eV or more had the right sign. The works were compared with those of 62 pairs, mostly from liquid drops on ceramics or glass and then raised by 28% (the median by which the solid metals' calculated surface energies exceed their liquids' measured surface tensions), and were 0.76 J/m² too high on average, most of all on nitrides, SiC and diamond, and their differences were worse than predicting none (1.04 against 0.54 J/m²). The dipole is unchecked. Where two metals' barriers were calculated to differ by 0.65 eV or more, the measured difference was typically a third of that, so a ranking of metals is the calculation's, and may not hold in real contacts. The 25 electron barriers that were calculated at 0.6 eV or less, with 1.5 eV or more for holes, were 0.5 eV too low on average. About a fifth of the library was added after this comparison: most of its magnets, ordered alloys and semimetals, every crystal of over 24 atoms, and those with Pr, Nd or a noble gas. Eleven electron barriers with those metals, seven of them Cr's, were then 0.77 eV off, or 0.43 without Cr on BN, which was 2.2 eV too low. Three more were stopped unfinished.", "properties": {"electron barrier": {"bar": "missed, with an error in a change of substrate of 0.63 eV, against a bar of 0.40 and 1.31 for predicting no change", "least_change_taken_as_resolved": "0.65 eV"}, "hole barrier": {"bar": "missed, with an error in a change of substrate of 0.80 eV, against a bar of 0.40 and 1.71 for predicting no change", "least_change_taken_as_resolved": "0.8 eV"}}, "failed": {"a barrier's change between two metals on one substrate": "an error of 0.44 eV, against a bar of 0.40 and 0.38 for predicting no change", "work of separation": "an error in a change of 1.04 J/m², against a bar of 0.45 and 0.54 for predicting no change"}}, "warnings": ["Only those faces of CaNb₂O₆ that have small cells were tried, so it may have one of lower energy.", "Nothing tests how far the two crystals would react in time, or whether this interface could be grown. Other faces, endings or oxygen contents can give very different values."], "caution": "Some of these results are doubtful; see the notes after them.", "substrate": {"formula": "CaNb2O6", "space_group": "Pbcn", "lattice_lengths_A": [14.981, 5.737, 5.206], "face": "(100)", "cells_in_the_ending": 1, "outer_planes_before_relaxing": "Ca, O₄ at 1.4 Å, Nb₂ at 2.5 Å (the cut goes through a plane of Ca₂, and leaves it partly filled, with Ca)", "on_the_relaxed_bare_face": "each element's outermost atom lies at a depth of 0.0 Å for Ca, 0.8 Å for O and 2.0 Å for Nb", "hse06_gap_eV": 5.28, "r2scan_rvv10_gap_without_spin_orbit_coupling_eV": 4.18, "spin_orbit_coupling_included": true, "bare_ionisation_energy_eV": 4.62, "bare_electron_affinity_eV": -0.66}, "film": {"formula": "Ag3Sn", "space_group": "Pmmn", "lattice_lengths_A": [4.764, 6.022, 5.165], "face": "(100)", "cells_in_the_ending": 1, "outer_planes_before_relaxing": "Ag₃Sn, Ag₃Sn at 2.4 Å", "on_the_relaxed_bare_face": "each element's outermost atom lies at a depth of 0.0 Å for Sn and 0.1 Å for Ag", "note": "The lattice lengths are the unstrained crystal's, and the bare levels the strained film's.", "bare_work_function_eV": 4.57}, "fit": "1 cell of Ag₃Sn(100) on 1 of CaNb₂O₆(100), with [001] along [001], in 29.9 Å² and 74 atoms; the film is strained by +0.8% and −4.7% in the plane and +2.6% along its normal", "values": {"electron_barrier_eV": 2.01, "hole_barrier_eV": 3.27, "work_of_separation_J_per_m2": 0.59, "shortest_distance_across_A": 2.36, "interface_dipole_eV": 3.22}, "standard_errors": {}, "definitions": {"electron_barrier_eV": "The substrate's conduction edge less the Fermi level.", "hole_barrier_eV": "The Fermi level less the substrate's valence edge.", "work_of_separation_J_per_m2": "The energy to part the interface into two relaxed slabs, with the film still strained.", "shortest_distance_across_A": "The shortest distance between an atom of the substrate and one of the film.", "interface_dipole_eV": "How far joining raises the film's levels against the substrate's, from where a common vacuum level puts them."}, "search": ["the learned potential PET-MAD, with D3's dispersion, relaxed 32 placings, and has a work of separation of 0.69 J/m² for this one", "CaNb₂O₆ ends, before relaxing and in one cell of its face, in Ca, O₄ at 1.4 Å, Nb₂ at 2.5 Å (the cut goes through a plane of Ca₂, and leaves it partly filled, with Ca)", "Ag₃Sn ends, before relaxing and in one cell of its face, in Ag₃Sn, Ag₃Sn at 2.4 Å"], "other_endings": [], "bonding": "shortest distance across 2.36 Å (Sn–O, the film's atom first); contacts within 1.17 times their covalent radii and 0.7 Å of both atoms' shortest: Sn–O 3.3 per nm² at 2.36 Å, Ag–Ca 10.0 per nm² at 3.04–3.25 Å", "structure": {"cell_A": [[5.206, 0.0, 0.0], [0.0, 5.737, 0.0], [0.0, 0.0, 48.0]], "symbols": "Ca O O O O Nb Nb O O O O Nb Nb O O O O Ca Ca O O O O Nb Nb O O O O Nb Nb O O O O Ca Ca O O O O Nb Nb O O O O Nb Nb O O O O Ca Ag Ag Ag Sn Ag Ag Ag Sn Ag Ag Ag Sn Ag Ag Ag Sn Ag Ag Ag Sn", "substrate_atoms": 54, "positions_from_the_learned_potential_A": [[3.98, 4.19, 6.91], [3.17, 2.34, 7.7], [0.58, 3.45, 7.83], [5.06, 0.3, 7.9], [2.55, 5.35, 8.0], [3.65, 1.12, 8.89], [1.05, 4.71, 9.0], [1.94, 0.84, 10.08], [4.55, 4.96, 10.13], [4.55, 2.09, 10.31], [1.95, 3.67, 10.36], [1.04, 1.8, 11.5], [3.65, 3.94, 11.5], [2.54, 2.48, 12.49], [5.15, 3.26, 12.49], [0.49, 0.54, 12.64], [3.09, 5.2, 12.64], [3.9, 1.29, 13.97], [1.3, 4.45, 13.97], [4.72, 5.2, 15.3], [2.11, 0.54, 15.3], [2.66, 3.26, 15.45], [0.06, 2.48, 15.45], [4.16, 3.94, 16.44], [1.56, 1.79, 16.44], [0.65, 3.66, 17.61], [3.25, 2.08, 17.61], [3.25, 4.95, 17.83], [0.65, 0.79, 17.83], [1.56, 4.66, 18.99], [4.16, 1.07, 18.99], [0.06, 5.35, 19.98], [2.66, 0.39, 19.98], [2.11, 3.41, 20.13], [4.72, 2.33, 20.13], [1.3, 1.58, 21.46], [3.9, 4.16, 21.46], [3.09, 2.33, 22.79], [0.49, 3.41, 22.79], [5.15, 0.39, 22.94], [2.54, 5.35, 22.94], [3.65, 1.06, 23.92], [1.04, 4.65, 23.93], [1.92, 0.76, 25.17], [4.56, 4.92, 25.04], [4.56, 1.99, 25.36], [1.94, 3.58, 25.28], [1.06, 1.77, 26.57], [3.66, 3.88, 26.39], [2.51, 2.55, 27.5], [0.0, 3.32, 27.36], [0.5, 0.71, 27.99], [3.16, 5.2, 27.46], [1.44, 4.43, 28.54], [5.14, 4.09, 40.88], [2.49, 2.65, 40.82], [2.49, 5.53, 40.82], [5.12, 1.22, 41.09], [3.39, 1.22, 38.42], [0.78, 2.63, 38.43], [0.78, 5.55, 38.43], [3.38, 4.09, 38.4], [5.14, 4.09, 35.96], [2.47, 2.66, 35.96], [2.48, 5.52, 35.96], [5.08, 1.22, 35.96], [3.38, 1.23, 33.53], [0.77, 2.63, 33.52], [0.76, 5.55, 33.53], [3.37, 4.08, 33.51], [5.02, 4.08, 31.15], [2.38, 2.62, 31.1], [2.43, 5.56, 31.21], [5.07, 1.18, 30.16]], "relaxed_positions_A": [[3.98, 4.19, 6.91], [3.17, 2.34, 7.7], [0.58, 3.45, 7.83], [5.06, 0.3, 7.9], [2.55, 5.35, 8.0], [3.65, 1.12, 8.89], [1.05, 4.71, 9.0], [1.94, 0.84, 10.08], [4.55, 4.96, 10.13], [4.55, 2.09, 10.31], [1.95, 3.67, 10.36], [1.04, 1.8, 11.5], [3.65, 3.94, 11.5], [2.54, 2.48, 12.49], [5.15, 3.26, 12.49], [0.49, 0.54, 12.64], [3.09, 5.2, 12.64], [3.9, 1.29, 13.97], [1.3, 4.45, 13.97], [4.72, 5.2, 15.3], [2.11, 0.54, 15.3], [2.66, 3.26, 15.45], [0.06, 2.48, 15.45], [4.16, 3.94, 16.44], [1.56, 1.79, 16.44], [0.65, 3.66, 17.61], [3.25, 2.08, 17.61], [3.25, 4.95, 17.83], [0.65, 0.79, 17.83], [1.56, 4.66, 18.99], [4.16, 1.07, 18.99], [0.06, 5.35, 19.98], [2.66, 0.39, 19.98], [2.11, 3.41, 20.13], [4.72, 2.33, 20.13], [1.3, 1.58, 21.46], [3.9, 4.16, 21.46], [3.09, 2.33, 22.79], [0.49, 3.41, 22.79], [5.15, 0.39, 22.94], [2.54, 5.35, 22.94], [3.64, 1.06, 23.93], [1.04, 4.65, 23.93], [1.93, 0.76, 25.16], [4.57, 4.92, 25.04], [4.56, 2.0, 25.36], [1.95, 3.6, 25.28], [1.06, 1.76, 26.58], [3.66, 3.88, 26.4], [2.52, 2.54, 27.5], [0.01, 3.31, 27.37], [0.5, 0.68, 27.97], [3.15, 5.2, 27.46], [1.45, 4.42, 28.56], [5.11, 4.09, 40.91], [2.47, 2.65, 40.86], [2.47, 5.53, 40.86], [5.1, 1.22, 41.13], [3.36, 1.22, 38.46], [0.75, 2.63, 38.47], [0.75, 5.55, 38.47], [3.36, 4.09, 38.43], [5.12, 4.09, 36.0], [2.45, 2.66, 36.0], [2.45, 5.52, 36.0], [5.06, 1.22, 36.0], [3.32, 1.23, 33.55], [0.76, 2.63, 33.53], [0.74, 5.54, 33.55], [3.39, 4.07, 33.55], [5.01, 4.08, 31.15], [2.38, 2.61, 31.09], [2.43, 5.56, 31.21], [5.07, 1.19, 30.19]], "largest_force_eV_per_A": 0.016}, "notes_on_the_results": {"known_limit": "Against measurements of liquid metals on crystals with a gap, this method's works of separation did worse than predicting no change. They are those of ideal, clean faces, and can be many times the measured ones, above all on diamond, SiC and nitrides. ", "warnings": ["CaNb₂O₆'s bare levels, and so the dipole, are those of its partly filled plane, and may be far from a real surface's. So may the line-up, where the crystals hardly bond."]}, "run_times": ["structure search with the learned potential PET-MAD and D3 (74 atoms): 171 s on 16 vCPUs (Intel Xeon).", "r²SCAN+rVV10 potentials and edges of a bulk crystal in our DFT code (36 atoms): 12 s on 16 vCPUs (AMD EPYC).", "HSE06 band edges of a bulk crystal in our DFT code (36 atoms): 21 s on 60 vCPUs (AMD EPYC).", "r²SCAN+rVV10 relaxation of a slab in our DFT code, 3 runs (20 to 74 atoms): 35 to 311 s each on 16 vCPUs (Intel Xeon).", "r²SCAN+rVV10 single point of a slab in our DFT code, 3 runs (20 to 74 atoms): 53 to 236 s each on 16 vCPUs (AMD EPYC, Intel Xeon)."]}